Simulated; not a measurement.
{"formula": "Sc3TaO7", "space_group": "Cmcm", "property": "elastic stiffness", "method": {"name": "r²SCAN, from the stresses under strains of about 1% with the atoms relaxed, at 0 K", "program": "dft", "known_error": "In our tests of r²SCAN on semiconductors and insulators without moments, the bulk modulus was typically 6% from the measured one (167 crystals), and the shear modulus 4%, mostly too high (57)."}, "notes": ["The constants are the independent ones, in Voigt's notation, with x along a and y in the plane of a and b.", "The first three moduli are a polycrystal's, as Hill's means of Reuss's and Voigt's bounds, and they give the sound speeds and the Debye temperature. The hydrostatic bulk modulus is a single crystal's, in the limit of zero pressure. The minimum conductivity is Cahill's estimate of what vibrations alone would carry in the same solid fully disordered, at high temperature, and isn't the crystal's.", "An elastically stable crystal can still have unstable vibrations.", "The values leave out spin–orbit coupling.", "The remaining notes are on the crystal's structure and ground state.", "In a wide-gap oxide of Ti, V, Nb, Ta, Mo or W, the gap in r²SCAN is typically 0 to 15% below the measured edge of absorption, by our tests."], "values": {"bulk_modulus_GPa": 187, "shear_modulus_GPa": 99.5, "young_modulus_GPa": 254, "poisson_ratio": 0.27, "elastically_stable": true, "elastic_constants_GPa": {"C11": 282, "C12": 98.9, "C13": 148, "C22": 363, "C23": 111, "C33": 333, "C44": 83.6, "C55": 129, "C66": 89.4}, "density_g_per_cm3": 5.64, "hydrostatic_bulk_modulus_GPa": 187, "bulk_modulus_bounds_GPa": [187, 188], "shear_modulus_bounds_GPa": [97.2, 102], "universal_anisotropy_index": 0.24, "bulk_over_shear_modulus": 1.88, "young_moduli_along_x_y_z_GPa": [209, 315, 245], "linear_compressibilities_along_x_y_z_per_TPa": [2.17, 1.72, 1.47], "longitudinal_sound_speed_km_per_s": 7.53, "transverse_sound_speed_km_per_s": 4.2, "mean_sound_speed_km_per_s": 4.68, "debye_temperature_K": 618, "minimum_lattice_thermal_conductivity_W_per_m_K": 1.7}, "structure": {"cell": {"a": 7.063, "b": 9.992, "c": 7.141}, "sites": [["Sc", "4a", 0, 0, 0], ["Sc", "8g", 0.2309, 0.2644, 0.25], ["Ta", "4b", 0, 0.5, 0], ["O", "4c", 0, 0.1425, 0.25], ["O", "4c", 0, 0.4186, 0.25], ["O", "4c", 0, 0.8724, 0.25], ["O", "16h", 0.2055, 0.3725, 0.5392]], "relaxed_in": "r²SCAN", "starting_structure": "a guess, made by putting other elements into another crystal's structure, and relaxing or resizing it with learned potentials"}, "ground_state": {"method": "r²SCAN", "program": "dft", "energy_above_hull_meV_per_atom": 108, "magnetic_order": "none"}, "notes_on_the_results": {"notes": ["The remaining notes are on the crystal's structure and ground state.", "Another structure of this formula, one built by analogy with a form of Y₃TaO₇, in space group C222_1, lies 13 meV per atom below the crystal."]}, "run_times": {"this_property": ["r²SCAN relaxation in a fixed cell for the elastic constants, 7 runs (22 atoms, 72 k-points): from 8 s (2 steps) to 16 s (4 steps) on 16 vCPUs (Intel Xeon), summing to 91 s."]}}